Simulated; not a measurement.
{"series": "Core-level shifts of Zn in wurtzite GaN", "what_changes": "its site, its partner and the charge", "about": "These values are gathered from the members' own records, and the series may have further members that aren't given here. A pair of members is compared in the methods that have both. The methods disagree on it if two put it in opposite orders, each by more than any stated margin, and it's otherwise too close to tell if one is within that margin. Signs are counted likewise. A percentage is null where the mean size is within the margin. Agreement between methods doesn't show that they're right.", "quantities": [{"quantity": "its Zn 2p shift, against the line of Zn_Ga(-1) in the same crystal, in eV", "methods_and_checks": ["Each is a ΔSCF shift in VASP, with a whole core hole, on r²SCAN's structure in a cell of 156 sites, and is positive for a higher binding energy. A small v is a vacancy. This method missed its lab check: r²SCAN's shifts of hosts' atoms were a mean 56% off those measured for the same bonds at surfaces, at interfaces and in films, mostly too large at charged defects and too small at neutral ones, and its shifts of guests were 89% off. That of Si–H in silicon had the wrong sign, and no metal's line was checked."], "members": [{"member": "Al_Ga–Zn_Ga(-1)", "note": "The Zn has 4 N at 2.02 to 2.03 Å.", "r²SCAN": 0.04, "HSE06": 0.04, "PBEsol": 0.04}, {"member": "As_N–Zn_Ga(-1)", "note": "The Zn has 3 N at 2.00 Å and 1 As at 2.26 Å.", "r²SCAN": 0.17, "HSE06": 0.16, "PBEsol": 0.19}, {"member": "B_Ga–Zn_Ga(-1)", "note": "The Zn has 4 N at 2.01 to 2.08 Å.", "r²SCAN": 0.15, "HSE06": 0.15, "PBEsol": 0.13}, {"member": "F_N–Zn_Ga(+1)", "note": "The Zn has 3 N at 1.94 to 1.95 Å and 1 F at 2.43 Å.", "r²SCAN": 1.58, "HSE06": 1.61, "PBEsol": 1.5}, {"member": "F_N–Zn_Ga(-1)", "note": "The Zn has 3 N at 1.96 to 1.99 Å and 1 F at 2.08 Å.", "r²SCAN": 0.62, "HSE06": 0.62, "PBEsol": 0.55}, {"member": "Ge_Ga–Zn_Ga(0)", "note": "The Zn has 4 N at 2.00 to 2.07 Å.", "r²SCAN": 0.5, "HSE06": 0.51, "PBEsol": 0.49}, {"member": "In_Ga–Zn_Ga(-1)", "note": "The Zn has 4 N at 2.00 to 2.02 Å.", "r²SCAN": -0.01, "HSE06": -0.01, "PBEsol": 0.0}, {"member": "O_N–Zn_Ga(0)", "note": "The Zn has 3 N at 1.98 Å and 1 O at 2.19 Å.", "r²SCAN": 0.91, "HSE06": 0.93, "PBEsol": 0.85}, {"member": "S_N–Zn_Ga(0)", "note": "The Zn has 3 N at 1.97 Å and 1 S at 2.27 Å.", "r²SCAN": 0.82, "HSE06": 0.83, "PBEsol": 0.81}, {"member": "Sc_Ga–Zn_Ga(-1)", "note": "The Zn has 4 N at 2.02 Å.", "r²SCAN": 0.05, "HSE06": 0.05, "PBEsol": 0.05}, {"member": "Si_Ga–Zn_Ga(0)", "note": "The Zn has 4 N at 2.00 to 2.10 Å.", "r²SCAN": 0.56, "HSE06": 0.57, "PBEsol": 0.54}, {"member": "Sn_Ga–Zn_Ga(0)", "note": "The Zn has 4 N at 2.00 to 2.04 Å.", "r²SCAN": 0.47, "HSE06": 0.48, "PBEsol": 0.46}, {"member": "Zn_Ga–Be_i(+1)", "note": "The Zn has 4 N at 1.91 to 2.16 Å and 1 Be at 2.23 Å.", "r²SCAN": 1.57, "HSE06": 1.59, "PBEsol": 1.52}, {"member": "Zn_Ga–F_i(0)", "note": "The Zn has 3 N at 1.93 to 1.99 Å, 1 F at 1.94 Å and 1 Ga at 2.73 Å.", "r²SCAN": 1.08, "HSE06": 1.07, "PBEsol": 1.04}, {"member": "Zn_Ga–H_i(0)", "note": "The Zn has 1 H at 1.81 Å and 3 N at 1.94 Å.", "r²SCAN": 1.38, "HSE06": 1.39, "PBEsol": 1.34}, {"member": "Zn_Ga–Li_i(0)", "note": "The Zn has 4 N at 1.93 to 2.11 Å and 1 Li at 2.24 Å.", "r²SCAN": 0.8, "HSE06": 0.81, "PBEsol": 0.77}, {"member": "Zn_Ga–v_N(+2)", "note": "The Zn has 3 N at 1.93 to 1.94 Å.", "r²SCAN": 2.06, "HSE06": 2.12, "PBEsol": 1.97}, {"member": "Zn_Ga–v_N(0)", "note": "The Zn has 3 N at 1.97 Å.", "r²SCAN": 1.1, "HSE06": 1.13, "PBEsol": 1.04}], "agreement": {"margin": 0.1, "all methods": {"on_each_member's_sign": {"agree": 15, "disagree": 0, "too_close_to_tell": 3}, "on_each_pair's_order": {"agree": 136, "disagree": 0, "too_close_to_tell": 17}}, "HSE06 against r²SCAN": {"on_each_member's_sign": {"agree": 15, "disagree": 0, "too_close_to_tell": 3}, "on_each_pair's_order": {"agree": 140, "disagree": 0, "too_close_to_tell": 13}, "mean_difference": 0.0111, "mean_absolute_difference_as_percent_of_the_mean_size": 1.7, "mean_absolute_difference_in_changes_between_members_as_percent_of_their_mean_size": 2.5}, "PBEsol against r²SCAN": {"on_each_member's_sign": {"agree": 15, "disagree": 0, "too_close_to_tell": 3}, "on_each_pair's_order": {"agree": 136, "disagree": 0, "too_close_to_tell": 17}, "mean_difference": -0.0311, "mean_absolute_difference_as_percent_of_the_mean_size": 4.5, "mean_absolute_difference_in_changes_between_members_as_percent_of_their_mean_size": 5.4}}}]}